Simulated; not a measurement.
{"material": "P6₃/m Si₃N₄(10-10) on R-3m GeSb₂Te₄(0001)", "family": "junctions of semiconductors and insulators", "design": {"substrate": "GeSb2Te4", "film": "Si3N4", "fit": 1}, "method": "One abrupt interface between two stoichiometric slabs in vacuum, at 0 K, with the film strained to the substrate. Indices are on the axes of each space group's standard setting. Each crystal was relaxed beforehand in r²SCAN+rVV10 in VASP. The learned potential PET-MAD ranked its faces and endings, and with D3 chose the arrangement, and but for magnetic metals and some other magnets set the film's thinning and inner displacements and each slab's far face, which DFT holds as they are. r²SCAN+rVV10 in our DFT code (PAW, 480 eV, dipole correction) relaxed up to 6 Å on each side of the interface, and the same atoms of each slab alone, for up to three pairs of endings. The values are those of the pair with the highest work of separation less the cost of its two cuts, which is the potential's less what the bare slabs gain in DFT. Band edges are those of the unstrained bulk crystals in HSE06, plus any spin–orbit shift, lined up by the atoms' potentials in each slab's middle, and followed to the interface along any field there. The spin–orbit shifts of GeSb₂Te₄ are HSE06's own, on that build. They're how far the whole zone's edges move, against the mean potential, when the coupling is turned on.", "check_against_measurements": {"summary": "The valence offsets were compared with published measurements on 103 pairs, whatever face was measured, and the conduction offsets on 40, many of them derived from measured gaps. They were 0.91 and 0.93 eV off (root mean square). Half of the valence offsets were within 0.38 eV, but 19 missed by over 1 eV, and the worst by 3.9 eV. Sorted afterwards, those with a face that is said to be made neutral by a partly filled plane, or with a warning of a field, did no better than predicting no change, and those with a gap of over 6 eV were about 1.2 eV off. The work and the dipole are unchecked. About a fifth of the library was added after this comparison: most of its magnets, ordered alloys and semimetals, every crystal of over 24 atoms, and those with Pr, Nd or a noble gas.", "properties": {"valence offset": {"bar": "missed, with a mean error in a change of 0.92 eV, against a bar of 0.35 and 1.76 for predicting no change", "least_change_taken_as_resolved": "0.95 eV"}, "conduction offset": {"bar": "missed, with a mean error in a change of 0.70 eV, against a bar of 0.35 and 1.42 for predicting no change", "least_change_taken_as_resolved": "0.95 eV"}}}, "known_limit": "Our DFT code often warns that a k-mesh, which is shifted off Γ, lacks the crystal's symmetry. For 107 bulk crystals with that warning, the HSE06 gaps were within 0.1 eV of VASP's. Its effect on the slabs is untested.", "warnings": ["GeSb₂Te₄ is a small ordered cell, which stands for a crystal whose mixed atoms are usually disordered. Its gap and band edges may differ from a random one's by a few tenths of an eV.", "Nothing tests how far the two crystals would react in time, or whether this interface could be grown. Other faces, endings or oxygen contents can give very different values."], "caution": "Some of these results are doubtful; see the notes after them.", "substrate": {"formula": "GeSb2Te4", "space_group": "R-3m", "lattice_lengths_A": [4.26, 4.26, 41.25], "face": "(0001)", "cells_in_the_ending": 1, "outer_planes_before_relaxing": "Te, Sb at 1.7 Å", "on_the_relaxed_bare_face": "each element's outermost atom lies at a depth of 0.0 Å for Te, 1.7 Å for Sb and 5.4 Å for Ge", "hse06_gap_eV": 0.12, "r2scan_rvv10_gap_without_spin_orbit_coupling_eV": 0.31, "spin_orbit_coupling_included": true, "bare_ionisation_energy_eV": 4.61, "bare_electron_affinity_eV": 4.49}, "film": {"formula": "Si3N4", "space_group": "P6_3/m", "lattice_lengths_A": [7.597, 7.597, 2.903], "face": "(10-10)", "cells_in_the_ending": 1, "outer_planes_before_relaxing": "Si, N₃ at 0.6 Å, Si at 1.1 Å, Si at 1.5 Å", "on_the_relaxed_bare_face": "each element's outermost atom lies at a depth of 0.0 Å for N and 0.6 Å for Si", "note": "The lattice lengths are the unstrained crystal's, and the bare levels the strained film's.", "hse06_gap_eV": 5.78, "r2scan_rvv10_gap_without_spin_orbit_coupling_eV": 4.97, "spin_orbit_coupling_included": false, "bare_ionisation_energy_eV": 8.45, "bare_electron_affinity_eV": 2.66}, "fit": "3 cells of Si₃N₄(10-10) on 4 of GeSb₂Te₄(0001), with [1-210] along [10-10], in 62.9 Å² and 182 atoms; the film is strained by −2.2% and −2.9% in the plane and +1.9% along its normal", "values": {"valence_offset_eV": -1.89, "conduction_offset_eV": 3.77, "work_of_separation_J_per_m2": 0.77, "shortest_distance_across_A": 2.18, "interface_dipole_eV": 1.94, "alignment": "straddling (type I), with the lower conduction edge in GeSb₂Te₄ and the higher valence edge in GeSb₂Te₄"}, "standard_errors": {}, "definitions": {"valence_offset_eV": "The film's valence edge less the substrate's.", "conduction_offset_eV": "The film's conduction edge less the substrate's.", "work_of_separation_J_per_m2": "The energy to part the interface into two relaxed slabs, with the film still strained.", "shortest_distance_across_A": "The shortest distance between an atom of the substrate and one of the film.", "interface_dipole_eV": "How far joining raises the film's levels against the substrate's, from where a common vacuum level puts them."}, "search": ["the learned potential PET-MAD, with D3's dispersion, relaxed 32 placings, and has a work of separation of 0.72 J/m² for this one", "GeSb₂Te₄ ends, before relaxing and in one cell of its face, in Te, Sb at 1.7 Å", "Si₃N₄ ends, before relaxing and in one cell of its face, in Si, N₃ at 0.6 Å, Si at 1.1 Å, Si at 1.5 Å"], "other_endings": [], "bonding": "shortest distance across 2.18 Å (N–Te, the film's atom first); contacts within 1.17 times their covalent radii and 0.7 Å of both atoms' shortest: N–Te 1.6 per nm² at 2.18 Å, Si–Te 3.2 per nm² at 2.57 Å", "structure": {"cell_A": [[0.0, 7.378, 0.0], [-8.52, 0.0, 0.0], [0.0, 0.0, 60.48]], "symbols": "Te Sb Te Ge Te Sb Te Te Sb Te Ge Te Sb Te Te Sb Te Ge Te Sb Te Te Sb Te Ge Te Sb Te Te Sb Te Ge Te Sb Te Te Sb Te Ge Te Sb Te Te Sb Te Ge Te Sb Te Te Sb Te Ge Te Sb Te Si N N N Si Si N N Si Si N N N Si Si N N N Si Si N N Si Si N N N Si Si N N N Si Si N N Si Si N N N Si Si N N N Si Si N N Si Si N N N Si Si N N N Si Si N N Si Si N N N Si Si N N N Si Si N N Si Si N N N Si Si N N N Si Si N N Si Si N N N Si Si N N N Si Si N N Si Si N N N Si Si N N N Si Si N N Si Si N N N Si", "substrate_atoms": 56, "positions_from_the_learned_potential_A": [[-4.26, 2.46, 7.61], [-2.12, 1.23, 9.31], [-4.26, 0.0, 11.32], [-4.26, 2.46, 12.97], [-2.13, 1.23, 14.66], [-2.13, 3.69, 16.67], [-4.26, 2.46, 18.37], [-2.13, 1.23, 21.33], [-4.26, 0.0, 23.03], [-4.26, 2.46, 25.04], [-2.13, 1.23, 26.72], [-2.08, 3.69, 28.39], [-4.26, 2.59, 30.36], [-2.23, 1.24, 32.0], [-6.39, 6.15, 7.61], [-4.25, 4.92, 9.31], [-6.39, 3.69, 11.32], [-6.39, 6.15, 12.97], [-4.26, 4.92, 14.66], [-4.26, 7.38, 16.67], [-6.39, 6.15, 18.37], [-4.26, 4.92, 21.33], [-6.39, 3.69, 23.03], [-6.39, 6.15, 25.04], [-4.26, 4.92, 26.72], [-4.26, 0.0, 28.37], [-6.37, 5.95, 30.41], [-4.26, 4.89, 32.25], [-8.52, 2.46, 7.61], [-6.38, 1.23, 9.31], [-8.52, 0.0, 11.32], [-8.52, 2.46, 12.97], [-6.39, 1.23, 14.66], [-6.39, 3.69, 16.67], [-8.52, 2.46, 18.37], [-6.39, 1.23, 21.33], [-8.52, 0.0, 23.03], [-8.52, 2.46, 25.04], [-6.39, 1.23, 26.72], [-6.44, 3.69, 28.4], [-0.01, 2.67, 30.4], [-6.3, 1.24, 32.0], [-2.13, 6.15, 7.61], [-8.51, 4.92, 9.31], [-2.13, 3.69, 11.32], [-2.13, 6.15, 12.97], [-0.0, 4.92, 14.66], [-0.0, 7.38, 16.67], [-2.13, 6.15, 18.37], [-0.0, 4.92, 21.33], [-2.13, 3.69, 23.03], [-2.13, 6.15, 25.04], [-0.0, 4.92, 26.72], [-0.0, 0.01, 28.41], [-2.16, 5.96, 30.41], [-0.0, 4.97, 32.23], [-4.28, 1.13, 52.77], [-5.7, 5.06, 52.82], [-5.7, 0.33, 52.87], [-4.28, 2.72, 52.48], [-5.7, 3.64, 52.06], [-5.7, 6.28, 51.76], [-4.28, 6.61, 50.79], [-5.7, 3.69, 50.32], [-4.28, 3.78, 49.37], [-4.28, 6.74, 49.04], [-5.7, 0.17, 48.57], [-4.28, 2.49, 48.26], [-4.28, 5.17, 48.36], [-5.7, 1.69, 47.76], [-4.28, 4.92, 46.64], [-5.7, 1.46, 46.06], [-5.7, 4.13, 46.12], [-4.28, 6.46, 45.88], [-5.7, 7.27, 45.39], [-5.7, 2.82, 45.01], [-4.28, 2.87, 44.04], [-5.7, 0.05, 43.66], [-4.28, 0.1, 42.69], [-4.28, 3.04, 42.32], [-5.7, 3.84, 41.83], [-4.28, 6.17, 41.58], [-4.28, 1.46, 41.64], [-5.7, 5.38, 41.06], [-4.28, 1.23, 39.94], [-5.7, 5.13, 39.36], [-5.7, 0.43, 39.47], [-4.28, 2.74, 39.11], [-5.69, 3.58, 38.63], [-5.69, 6.51, 38.35], [-4.28, 6.64, 37.41], [-5.68, 3.82, 36.92], [-4.28, 3.98, 35.91], [-4.28, 6.81, 35.67], [-5.7, 0.35, 35.29], [-4.28, 2.65, 34.71], [-4.29, 5.32, 34.95], [-5.73, 1.8, 34.47], [-7.12, 1.13, 52.77], [-0.02, 5.06, 52.82], [-0.02, 0.33, 52.87], [-7.12, 2.72, 52.48], [-0.02, 3.64, 52.06], [-0.02, 6.28, 51.76], [-7.12, 6.61, 50.79], [-0.02, 3.69, 50.32], [-7.12, 3.78, 49.37], [-7.12, 6.74, 49.04], [-0.02, 0.17, 48.57], [-7.12, 2.49, 48.26], [-7.12, 5.17, 48.36], [-0.02, 1.69, 47.76], [-7.12, 4.92, 46.64], [-0.02, 1.46, 46.06], [-0.02, 4.13, 46.12], [-7.12, 6.46, 45.88], [-0.02, 7.27, 45.39], [-0.02, 2.82, 45.01], [-7.12, 2.87, 44.04], [-0.02, 0.05, 43.66], [-7.12, 0.1, 42.69], [-7.12, 3.04, 42.32], [-0.02, 3.84, 41.83], [-7.12, 6.17, 41.58], [-7.12, 1.46, 41.64], [-0.02, 5.38, 41.06], [-7.12, 1.23, 39.94], [-0.02, 5.11, 39.32], [-0.02, 0.43, 39.46], [-7.12, 2.73, 39.1], [-0.02, 3.53, 38.62], [-0.02, 6.51, 38.35], [-7.12, 6.6, 37.41], [-0.02, 3.56, 36.79], [-7.03, 4.11, 35.88], [-7.12, 6.84, 35.69], [-0.02, 0.43, 35.42], [-7.09, 2.7, 34.86], [-7.16, 5.41, 34.9], [-0.02, 2.09, 35.45], [-1.44, 1.13, 52.77], [-2.86, 5.06, 52.82], [-2.86, 0.33, 52.87], [-1.44, 2.72, 52.48], [-2.86, 3.64, 52.06], [-2.86, 6.28, 51.76], [-1.44, 6.61, 50.79], [-2.86, 3.69, 50.32], [-1.44, 3.78, 49.37], [-1.44, 6.74, 49.04], [-2.86, 0.17, 48.57], [-1.44, 2.49, 48.26], [-1.44, 5.17, 48.36], [-2.86, 1.69, 47.76], [-1.44, 4.92, 46.64], [-2.86, 1.46, 46.06], [-2.86, 4.13, 46.12], [-1.44, 6.46, 45.88], [-2.86, 7.27, 45.39], [-2.86, 2.82, 45.01], [-1.44, 2.87, 44.04], [-2.86, 0.05, 43.66], [-1.44, 0.1, 42.69], [-1.44, 3.04, 42.32], [-2.86, 3.84, 41.83], [-1.44, 6.17, 41.58], [-1.44, 1.46, 41.64], [-2.86, 5.38, 41.06], [-1.44, 1.23, 39.94], [-2.86, 5.13, 39.36], [-2.86, 0.43, 39.47], [-1.45, 2.73, 39.1], [-2.87, 3.58, 38.63], [-2.87, 6.51, 38.35], [-1.45, 6.59, 37.41], [-2.88, 3.82, 36.92], [-1.53, 4.11, 35.88], [-1.44, 6.84, 35.69], [-2.87, 0.35, 35.29], [-1.47, 2.7, 34.86], [-1.41, 5.4, 34.9], [-2.83, 1.8, 34.47]], "relaxed_positions_A": [[-4.26, 2.46, 7.61], [-2.12, 1.23, 9.31], [-4.26, 0.0, 11.32], [-4.26, 2.46, 12.97], [-2.13, 1.23, 14.66], [-2.13, 3.69, 16.67], [-4.26, 2.46, 18.37], [-2.13, 1.23, 21.33], [-4.26, 0.0, 23.03], [-4.26, 2.46, 25.04], [-2.13, 1.23, 26.72], [-2.1, 3.7, 28.42], [-4.26, 2.74, 30.38], [-2.23, 1.23, 31.93], [-6.39, 6.15, 7.61], [-4.25, 4.92, 9.31], [-6.39, 3.69, 11.32], [-6.39, 6.15, 12.97], [-4.26, 4.92, 14.66], [-4.26, 7.38, 16.67], [-6.39, 6.15, 18.37], [-4.26, 4.92, 21.33], [-6.39, 3.69, 23.03], [-6.39, 6.15, 25.04], [-4.26, 4.92, 26.72], [-4.26, 0.01, 28.37], [-6.29, 5.9, 30.52], [-4.26, 5.0, 32.71], [-8.52, 2.46, 7.61], [-6.38, 1.23, 9.31], [-8.52, 0.0, 11.32], [-8.52, 2.46, 12.97], [-6.39, 1.23, 14.66], [-6.39, 3.69, 16.67], [-8.52, 2.46, 18.37], [-6.39, 1.23, 21.33], [-8.52, 0.0, 23.03], [-8.52, 2.46, 25.04], [-6.39, 1.23, 26.72], [-6.43, 3.7, 28.42], [-0.0, 2.68, 30.32], [-6.3, 1.23, 31.93], [-2.13, 6.15, 7.61], [-8.51, 4.92, 9.31], [-2.13, 3.69, 11.32], [-2.13, 6.15, 12.97], [0.0, 4.92, 14.66], [0.0, 7.38, 16.67], [-2.13, 6.15, 18.37], [0.0, 4.92, 21.33], [-2.13, 3.69, 23.03], [-2.13, 6.15, 25.04], [0.0, 4.92, 26.72], [-0.0, 0.01, 28.38], [-2.24, 5.9, 30.52], [-0.0, 4.92, 32.26], [-4.28, 1.07, 52.72], [-5.69, 5.0, 52.77], [-5.7, 0.26, 52.82], [-4.27, 2.65, 52.43], [-5.69, 3.57, 52.02], [-5.69, 6.21, 51.71], [-4.27, 6.54, 50.74], [-5.7, 3.63, 50.28], [-4.27, 3.71, 49.32], [-4.28, 6.67, 49.0], [-5.7, 0.11, 48.52], [-4.27, 2.42, 48.21], [-4.27, 5.1, 48.31], [-5.69, 1.62, 47.72], [-4.27, 4.85, 46.59], [-5.69, 1.39, 46.01], [-5.69, 4.06, 46.07], [-4.27, 6.39, 45.83], [-5.69, 7.2, 45.34], [-5.69, 2.75, 44.96], [-4.27, 2.8, 43.99], [-5.69, -0.02, 43.61], [-4.27, 0.04, 42.64], [-4.27, 2.97, 42.27], [-5.69, 3.78, 41.78], [-4.27, 6.1, 41.53], [-4.27, 1.39, 41.6], [-5.69, 5.31, 41.01], [-4.27, 1.16, 39.89], [-5.69, 5.06, 39.31], [-5.69, 0.36, 39.41], [-4.27, 2.68, 39.07], [-5.69, 3.51, 38.58], [-5.69, 6.44, 38.29], [-4.27, 6.53, 37.33], [-5.68, 3.76, 36.87], [-4.27, 3.87, 35.87], [-4.27, 6.76, 35.61], [-5.69, 0.26, 35.21], [-4.27, 2.56, 34.68], [-4.27, 5.23, 34.88], [-5.73, 1.72, 34.39], [-7.12, 1.07, 52.72], [-0.01, 5.0, 52.77], [-0.02, 0.26, 52.82], [-7.11, 2.65, 52.43], [-0.01, 3.57, 52.02], [-0.01, 6.21, 51.71], [-7.11, 6.54, 50.74], [-0.02, 3.63, 50.28], [-7.11, 3.71, 49.32], [-7.11, 6.67, 49.0], [-0.02, 0.11, 48.52], [-7.11, 2.42, 48.21], [-7.11, 5.1, 48.31], [-0.01, 1.62, 47.72], [-7.11, 4.85, 46.59], [-0.01, 1.39, 46.01], [-0.01, 4.06, 46.07], [-7.11, 6.39, 45.83], [-0.01, 7.2, 45.34], [-0.01, 2.75, 44.96], [-7.11, 2.8, 43.99], [-0.01, -0.02, 43.61], [-7.11, 0.04, 42.64], [-7.11, 2.97, 42.27], [-0.01, 3.78, 41.78], [-7.11, 6.1, 41.53], [-7.11, 1.39, 41.6], [-0.01, 5.31, 41.01], [-7.11, 1.16, 39.89], [-0.01, 5.04, 39.27], [-0.01, 0.36, 39.41], [-7.11, 2.67, 39.05], [-0.01, 3.47, 38.57], [-0.01, 6.45, 38.29], [-7.11, 6.53, 37.35], [-0.01, 3.48, 36.76], [-7.04, 4.03, 35.83], [-7.11, 6.75, 35.62], [-0.01, 0.34, 35.36], [-7.08, 2.61, 34.83], [-7.13, 5.32, 34.85], [-0.01, 2.0, 35.4], [-1.44, 1.07, 52.72], [-2.85, 5.0, 52.77], [-2.86, 0.26, 52.82], [-1.43, 2.65, 52.43], [-2.85, 3.57, 52.02], [-2.85, 6.21, 51.71], [-1.43, 6.54, 50.74], [-2.86, 3.63, 50.28], [-1.44, 3.71, 49.32], [-1.44, 6.67, 49.0], [-2.86, 0.11, 48.52], [-1.43, 2.42, 48.21], [-1.43, 5.1, 48.31], [-2.85, 1.62, 47.72], [-1.43, 4.85, 46.59], [-2.85, 1.39, 46.01], [-2.85, 4.06, 46.07], [-1.43, 6.39, 45.83], [-2.85, 7.2, 45.34], [-2.85, 2.75, 44.96], [-1.43, 2.8, 43.99], [-2.85, -0.02, 43.61], [-1.43, 0.04, 42.64], [-1.43, 2.97, 42.27], [-2.85, 3.78, 41.78], [-1.43, 6.1, 41.53], [-1.43, 1.39, 41.6], [-2.85, 5.31, 41.01], [-1.43, 1.16, 39.89], [-2.86, 5.06, 39.31], [-2.86, 0.36, 39.41], [-1.44, 2.67, 39.05], [-2.86, 3.51, 38.58], [-2.86, 6.44, 38.29], [-1.44, 6.53, 37.35], [-2.87, 3.76, 36.87], [-1.51, 4.03, 35.83], [-1.43, 6.75, 35.62], [-2.86, 0.26, 35.21], [-1.46, 2.61, 34.83], [-1.42, 5.32, 34.85], [-2.81, 1.72, 34.39]], "largest_force_eV_per_A": 0.161}, "notes_on_the_results": {"warnings": ["Spin–orbit coupling may close or invert GeSb₂Te₄'s gap, so its edges may be out by a few tenths of an eV.", "The slab of Si₃N₄ carries a field, by which its levels are put 0.20 eV higher at the interface than in its middle. The values are less sure for that.", "Alone, the slab of Si₃N₄ has states deep in its gap, as a face that isn't fully reconstructed does. Its bare levels, the dipole and the work may therefore be far from a real surface's, and so may the line-up where the crystals hardly bond.", "The comparison with measurements had no search of the whole zone, and took every spin–orbit shift from r²SCAN, so it doesn't test how the edges of GeSb₂Te₄ are found here."]}, "run_times": ["structure search with the learned potential PET-MAD and D3 (182 atoms): 430 s on 16 vCPUs (AMD EPYC).", "r²SCAN+rVV10 potentials and edges of a bulk crystal in our DFT code, 2 runs (7 to 14 atoms): 7 to 18 s each on 16 vCPUs (AMD EPYC, Intel Xeon).", "HSE06 band edges of a bulk crystal in our DFT code, 2 runs (7 to 14 atoms): 12 to 31 s each on 16 vCPUs (AMD EPYC).", "r²SCAN+rVV10 relaxation of a slab in our DFT code, 3 runs (56 to 182 atoms): 42 to 1,530 s each on 16 vCPUs (AMD EPYC, Intel Xeon).", "r²SCAN+rVV10 single point of a slab in our DFT code, 3 runs (56 to 182 atoms): 61 to 367 s each on 16 vCPUs (AMD EPYC).", "HSE06 band edges of GeSb₂Te₄, at listed points and over the zone, in our DFT code (7 atoms): 35 s on 16 vCPUs (Intel Xeon).", "HSE06 band edges of GeSb₂Te₄ over the zone, without and with spin–orbit coupling, each started from r²SCAN, in our DFT code (7 atoms): 131 s on 16 vCPUs (Intel Xeon).", "HSE06 band edges of Si₃N₄, at listed points and over the zone, in our DFT code (14 atoms): 13 s on 16 vCPUs (Intel Xeon)."]}